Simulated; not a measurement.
{"material": "C2/m TaAs₂(100) on F-43m SiC(110)", "family": "metals on semiconductors and insulators", "design": {"substrate": "SiC", "film": "TaAs2", "fit": 1}, "method": "One abrupt interface between two stoichiometric slabs in vacuum, at 0 K, with the film strained to the substrate. Indices are on the axes of each space group's standard setting. Each crystal was relaxed beforehand in r²SCAN+rVV10 in VASP. The learned potential PET-MAD ranked its faces and endings, and with D3 chose the arrangement, and but for magnetic metals and some other magnets set the film's thinning and inner displacements and each slab's far face, which DFT holds as they are. r²SCAN+rVV10 in our DFT code (PAW, 480 eV, dipole correction) relaxed up to 6 Å on each side of the interface, and the same atoms of each slab alone, for up to three pairs of endings. The values are those of the pair with the highest work of separation less the cost of its two cuts, which is the potential's less what the bare slabs gain in DFT. Band edges are those of the unstrained bulk crystals in HSE06, plus any spin–orbit shift from r²SCAN in VASP, lined up by the atoms' potentials in each slab's middle, and followed to the interface along any field there.", "check_against_measurements": {"summary": "The barriers were compared with published measurements on 249 pairs, whatever face was measured and with a pair's two barriers related by its measured gap, and were 0.45 eV off for electrons and 0.53 for holes (root mean square), with the largest misses on wide gaps. Their differences between two substrates under one metal beat predicting none, though for electrons only narrowly without the gaps of over 5 eV, but those between two metals on one substrate didn't: they were 0.44 eV off against 0.38, though 70% of those measured at 0.2 eV or more had the right sign. The works were compared with those of 62 pairs, mostly from liquid drops on ceramics or glass and then raised by 28% (the median by which the solid metals' calculated surface energies exceed their liquids' measured surface tensions), and were 0.76 J/m² too high on average, most of all on nitrides, SiC and diamond, and their differences were worse than predicting none (1.04 against 0.54 J/m²). The dipole is unchecked. Where two metals' barriers were calculated to differ by 0.65 eV or more, the measured difference was typically a third of that, so a ranking of metals is the calculation's, and may not hold in real contacts. The 25 electron barriers that were calculated at 0.6 eV or less, with 1.5 eV or more for holes, were 0.5 eV too low on average. About a fifth of the library was added after this comparison: most of its magnets, ordered alloys and semimetals, every crystal of over 24 atoms, and those with Pr, Nd or a noble gas. Eleven electron barriers with those metals, seven of them Cr's, were then 0.77 eV off, or 0.43 without Cr on BN, which was 2.2 eV too low. Three more were stopped unfinished.", "properties": {"electron barrier": {"bar": "missed, with an error in a change of substrate of 0.63 eV, against a bar of 0.40 and 1.31 for predicting no change", "least_change_taken_as_resolved": "0.65 eV"}, "hole barrier": {"bar": "missed, with an error in a change of substrate of 0.80 eV, against a bar of 0.40 and 1.71 for predicting no change", "least_change_taken_as_resolved": "0.8 eV"}}, "failed": {"a barrier's change between two metals on one substrate": "an error of 0.44 eV, against a bar of 0.40 and 0.38 for predicting no change", "work of separation": "an error in a change of 1.04 J/m², against a bar of 0.45 and 0.54 for predicting no change"}}, "known_limit": "Against measurements of liquid metals on crystals with a gap, this method's works of separation did worse than predicting no change. They are those of ideal, clean faces, and can be many times the measured ones, above all on diamond, SiC and nitrides. Our DFT code often warns that a k-mesh, which is shifted off Γ, lacks the crystal's symmetry. For 107 bulk crystals with that warning, the HSE06 gaps were within 0.1 eV of VASP's. Its effect on the slabs is untested.", "warnings": ["Nothing tests how far the two crystals would react in time, or whether this interface could be grown. Other faces, endings or oxygen contents can give very different values."], "caution": "Some of these results are doubtful; see the notes after them.", "substrate": {"formula": "SiC", "space_group": "F-43m", "lattice_lengths_A": [4.35, 4.35, 4.35], "face": "(110)", "cells_in_the_ending": 1, "outer_planes_before_relaxing": "SiC, SiC at 1.5 Å", "on_the_relaxed_bare_face": "each element's outermost atom lies at a depth of 0.0 Å for C and 0.2 Å for Si", "hse06_gap_eV": 2.22, "r2scan_rvv10_gap_without_spin_orbit_coupling_eV": 1.68, "spin_orbit_coupling_included": false, "bare_ionisation_energy_eV": 6.72, "bare_electron_affinity_eV": 4.49}, "film": {"formula": "TaAs2", "space_group": "C2/m", "lattice_lengths_A": [9.348, 3.406, 7.78], "face": "(100)", "cells_in_the_ending": 1, "outer_planes_before_relaxing": "As, TaAs at 0.4 Å, TaAs at 2.1 Å, As at 2.5 Å", "on_the_relaxed_bare_face": "each element's outermost atom lies at a depth of 0.0 Å for As and 0.7 Å for Ta", "note": "The lattice lengths are the unstrained crystal's, and the bare levels the strained film's.", "bare_work_function_eV": 5.0}, "fit": "3 cells of TaAs₂(100) on 6 of SiC(110), with [011] along [001], in 80.3 Å² and 198 atoms; the film is strained by +2.6% and −1.6% in the plane and −0.1% along its normal", "values": {"electron_barrier_eV": 0.64, "hole_barrier_eV": 1.58, "work_of_separation_J_per_m2": 2.32, "shortest_distance_across_A": 2.02, "interface_dipole_eV": -0.13}, "standard_errors": {}, "definitions": {"electron_barrier_eV": "The substrate's conduction edge less the Fermi level.", "hole_barrier_eV": "The Fermi level less the substrate's valence edge.", "work_of_separation_J_per_m2": "The energy to part the interface into two relaxed slabs, with the film still strained.", "shortest_distance_across_A": "The shortest distance between an atom of the substrate and one of the film.", "interface_dipole_eV": "How far joining raises the film's levels against the substrate's, from where a common vacuum level puts them."}, "search": ["the learned potential PET-MAD, with D3's dispersion, relaxed 32 placings, and has a work of separation of 2.46 J/m² for this one", "SiC ends, before relaxing and in one cell of its face, in SiC, SiC at 1.5 Å", "TaAs₂ ends, before relaxing and in one cell of its face, in As, TaAs at 0.4 Å, TaAs at 2.1 Å, As at 2.5 Å"], "other_endings": [], "bonding": "shortest distance across 2.02 Å (As–C, the film's atom first); contacts within 1.17 times their covalent radii and 0.7 Å of both atoms' shortest: As–C 2.5 per nm² at 2.02–2.08 Å, Ta–C 3.7 per nm² at 2.22–2.48 Å, As–Si 6.2 per nm² at 2.29–2.57 Å, Ta–Si 5.0 per nm² at 2.65–2.97 Å", "structure": {"cell_A": [[0.0, 8.701, 0.0], [-9.228, -4.35, 0.0], [0.0, 0.0, 43.2]], "symbols": "Si C Si C Si C Si C Si C Si C Si C Si C Si C Si C Si C Si C Si C Si C Si C Si C Si C Si C Si C Si C Si C Si C Si C Si C Si C Si C Si C Si C Si C Si C Si C Si C Si C Si C Si C Si C Si C Si C Si C Si C Si C Si C Si C Si C Si C Si C Si C Si C Si C Si C Si C Si C Si C Si C Si C Si C Si C Si C Si C Si C Si C Si C Si C Si C Si C Si C Si C Si C Si C Si C Si C Si C As As Ta Ta As As As As Ta Ta As As As As Ta Ta As As As As Ta Ta As As As As Ta Ta As As As As Ta Ta As As As As Ta Ta As As As As Ta Ta As As As As Ta Ta As As", "substrate_atoms": 144, "positions_from_the_learned_potential_A": [[-4.62, 1.95, 7.27], [-6.15, 1.13, 7.03], [-6.15, 0.0, 8.5], [-4.62, 3.29, 8.54], [-4.62, 2.17, 10.11], [-6.15, 1.08, 10.08], [-6.15, 0.0, 11.62], [-4.62, 3.27, 11.63], [-4.61, 2.18, 13.16], [-6.15, 1.09, 13.16], [-6.15, -0.0, 14.7], [-4.61, 3.26, 14.7], [-4.61, 2.18, 16.24], [-6.15, 1.09, 16.24], [-6.15, -0.0, 17.78], [-4.61, 3.26, 17.78], [-4.61, 2.18, 19.32], [-6.15, 1.1, 19.3], [-6.16, 0.01, 20.83], [-4.6, 3.26, 20.85], [-4.58, 2.21, 22.43], [-6.12, 1.15, 22.34], [-6.13, 0.05, 23.82], [-4.59, 3.4, 23.86], [-4.62, 6.3, 7.27], [-6.15, 5.48, 7.03], [-6.15, 4.35, 8.5], [-4.62, -1.06, 8.54], [-4.62, 6.52, 10.11], [-6.15, 5.43, 10.08], [-6.15, 4.35, 11.62], [-4.62, -1.08, 11.63], [-4.61, 6.53, 13.16], [-6.15, 5.44, 13.16], [-6.15, 4.35, 14.7], [-4.61, -1.09, 14.7], [-4.61, -2.18, 16.24], [-6.15, 5.44, 16.24], [-6.15, 4.35, 17.78], [-4.61, -1.09, 17.78], [-4.62, -2.17, 19.31], [-6.15, 5.43, 19.32], [-6.15, 4.34, 20.85], [-4.63, -1.08, 20.85], [-4.65, -2.18, 22.38], [-6.18, 5.44, 22.38], [-6.2, 4.3, 23.88], [-4.68, -1.1, 23.92], [-1.54, 1.95, 7.27], [-3.08, 1.13, 7.03], [-3.08, 0.0, 8.5], [-1.54, 3.29, 8.54], [-1.54, 2.17, 10.11], [-3.08, 1.08, 10.08], [-3.08, 0.0, 11.62], [-1.54, 3.27, 11.63], [-1.54, 2.18, 13.16], [-3.08, 1.09, 13.16], [-3.08, -0.0, 14.7], [-1.54, 3.26, 14.7], [-1.54, 2.18, 16.24], [-3.08, 1.09, 16.24], [-3.08, -0.0, 17.78], [-1.54, 3.26, 17.78], [-1.54, 2.17, 19.32], [-3.08, 1.09, 19.33], [-3.08, -0.0, 20.86], [-1.55, 3.25, 20.88], [-1.56, 2.14, 22.44], [-3.08, 1.05, 22.46], [-3.04, -0.2, 23.89], [-1.57, 3.33, 23.89], [-1.54, 6.3, 7.27], [-3.08, 5.48, 7.03], [-3.08, 4.35, 8.5], [-1.54, 7.64, 8.54], [-1.54, 6.52, 10.11], [-3.08, 5.43, 10.08], [-3.08, 4.35, 11.62], [-1.54, 7.62, 11.63], [-1.54, 6.53, 13.16], [-3.08, 5.44, 13.16], [-3.08, 4.35, 14.7], [-1.54, 7.61, 14.7], [-1.54, 6.53, 16.24], [-3.08, 5.44, 16.24], [-3.08, 4.35, 17.78], [-1.54, 7.61, 17.78], [-1.54, 6.53, 19.31], [-3.07, 5.44, 19.3], [-3.07, 4.35, 20.82], [-1.53, 7.63, 20.84], [-1.5, 6.51, 22.36], [-3.08, 5.51, 22.3], [-3.06, 4.47, 23.81], [-1.5, 7.46, 23.93], [-7.69, -2.4, 7.27], [-0.0, 1.13, 7.03], [-0.0, 0.0, 8.5], [-7.69, -1.06, 8.54], [-7.69, -2.18, 10.11], [-0.0, 1.08, 10.08], [-0.0, 0.0, 11.62], [-7.69, -1.08, 11.63], [-7.69, -2.18, 13.16], [0.0, 1.09, 13.16], [-9.23, 4.35, 14.7], [-7.69, -1.09, 14.7], [-7.69, -2.18, 16.24], [-9.23, -3.26, 16.24], [-9.23, -4.35, 17.78], [-7.69, -1.09, 17.78], [-7.68, -2.18, 19.3], [-9.22, -3.26, 19.31], [-9.23, -4.34, 20.85], [-7.69, -1.09, 20.82], [-7.69, -2.18, 22.39], [-0.01, 1.09, 22.41], [-0.02, 8.6, 23.88], [-7.62, -1.0, 23.76], [-7.69, 1.95, 7.27], [-0.0, 5.48, 7.03], [-0.0, 4.35, 8.5], [-7.69, 3.29, 8.54], [-7.69, 2.17, 10.11], [-0.0, 5.43, 10.08], [-0.0, 4.35, 11.62], [-7.69, 3.27, 11.63], [-7.69, 2.18, 13.16], [0.0, 5.44, 13.16], [-9.23, -0.0, 14.7], [-7.69, 3.26, 14.7], [-7.69, 2.18, 16.24], [-9.23, 1.09, 16.24], [-9.23, -0.0, 17.78], [-7.69, 3.26, 17.78], [-7.69, 2.17, 19.31], [-0.01, 5.44, 19.31], [-9.23, -0.02, 20.83], [-7.7, 3.27, 20.85], [-7.69, 2.17, 22.39], [-9.22, 1.08, 22.34], [-9.18, -0.09, 23.8], [-7.71, 3.22, 23.91], [-8.22, 3.99, 36.17], [-8.03, -0.92, 35.89], [-5.93, 3.03, 35.61], [-5.93, -1.35, 34.28], [-0.78, 4.03, 34.09], [-6.63, 4.72, 33.7], [-7.64, -1.64, 32.21], [-1.15, 4.85, 31.78], [-8.35, 4.42, 31.67], [-8.33, 0.09, 30.18], [-6.29, 4.04, 30.02], [-9.0, -2.52, 29.68], [-0.83, 4.2, 28.16], [-6.58, 4.86, 27.73], [-7.67, -1.35, 27.59], [-4.61, 4.19, 26.0], [-8.8, -3.19, 25.91], [-8.59, 0.66, 25.94], [-2.07, 6.89, 36.17], [-1.88, 1.98, 35.89], [-9.01, 1.58, 35.61], [-9.01, -2.8, 34.28], [-3.86, 2.58, 34.09], [-0.47, 7.62, 33.7], [-1.49, 1.26, 32.21], [-4.22, 3.4, 31.78], [-2.2, 7.32, 31.67], [-2.18, 2.99, 30.21], [-0.16, 6.92, 30.04], [-2.89, 0.35, 29.71], [-3.91, 2.66, 28.16], [-0.48, 7.77, 27.7], [-1.48, 1.55, 27.71], [-7.64, 3.08, 26.12], [-2.68, -0.06, 26.14], [-2.14, 3.26, 25.83], [-5.15, 5.44, 36.17], [-4.95, 0.53, 35.89], [-2.85, 4.48, 35.61], [-2.85, 0.1, 34.28], [-6.93, 1.13, 34.09], [-3.55, 6.17, 33.7], [-4.56, -0.19, 32.21], [-7.3, 1.95, 31.78], [-5.27, 5.87, 31.67], [-5.26, 1.56, 30.19], [-3.23, 5.45, 30.05], [-5.99, -1.12, 29.7], [-6.97, 1.31, 28.17], [-3.61, 6.19, 27.69], [-4.67, -0.0, 27.72], [-1.68, 6.09, 25.97], [-5.34, -1.92, 25.74], [-5.53, 1.57, 25.76]], "relaxed_positions_A": [[-4.62, 1.95, 7.27], [-6.15, 1.13, 7.03], [-6.15, 0.0, 8.5], [-4.62, 3.29, 8.54], [-4.62, 2.17, 10.11], [-6.15, 1.08, 10.08], [-6.15, 0.0, 11.62], [-4.62, 3.27, 11.63], [-4.61, 2.18, 13.16], [-6.15, 1.09, 13.16], [-6.15, 0.0, 14.7], [-4.61, 3.26, 14.7], [-4.61, 2.18, 16.24], [-6.15, 1.09, 16.24], [-6.15, 0.0, 17.78], [-4.61, 3.26, 17.78], [-4.61, 2.18, 19.32], [-6.15, 1.1, 19.31], [-6.16, 0.01, 20.84], [-4.6, 3.27, 20.86], [-4.58, 2.22, 22.44], [-6.12, 1.16, 22.35], [-6.12, 0.04, 23.82], [-4.58, 3.42, 23.86], [-4.62, 6.3, 7.27], [-6.15, 5.48, 7.03], [-6.15, 4.35, 8.5], [-4.62, -1.06, 8.54], [-4.62, 6.52, 10.11], [-6.15, 5.43, 10.08], [-6.15, 4.35, 11.62], [-4.62, -1.08, 11.63], [-4.61, 6.53, 13.16], [-6.15, 5.44, 13.16], [-6.15, 4.35, 14.7], [-4.61, -1.09, 14.7], [-4.61, -2.18, 16.24], [-6.15, 5.44, 16.24], [-6.15, 4.35, 17.78], [-4.61, -1.09, 17.78], [-4.62, -2.17, 19.32], [-6.15, 5.43, 19.32], [-6.15, 4.34, 20.86], [-4.63, -1.08, 20.86], [-4.65, -2.18, 22.39], [-6.18, 5.44, 22.4], [-6.2, 4.28, 23.9], [-4.68, -1.11, 23.94], [-1.54, 1.95, 7.27], [-3.08, 1.13, 7.03], [-3.08, 0.0, 8.5], [-1.54, 3.29, 8.54], [-1.54, 2.17, 10.11], [-3.08, 1.08, 10.08], [-3.08, 0.0, 11.62], [-1.54, 3.27, 11.63], [-1.54, 2.18, 13.16], [-3.08, 1.09, 13.16], [-3.08, 0.0, 14.7], [-1.54, 3.26, 14.7], [-1.54, 2.18, 16.24], [-3.08, 1.09, 16.24], [-3.08, 0.0, 17.78], [-1.54, 3.26, 17.78], [-1.54, 2.17, 19.32], [-3.08, 1.09, 19.33], [-3.08, -0.0, 20.87], [-1.55, 3.25, 20.88], [-1.56, 2.14, 22.44], [-3.08, 1.05, 22.47], [-3.04, -0.19, 23.91], [-1.57, 3.33, 23.91], [-1.54, 6.3, 7.27], [-3.08, 5.48, 7.03], [-3.08, 4.35, 8.5], [-1.54, 7.64, 8.54], [-1.54, 6.52, 10.11], [-3.08, 5.43, 10.08], [-3.08, 4.35, 11.62], [-1.54, 7.62, 11.63], [-1.54, 6.53, 13.16], [-3.08, 5.44, 13.16], [-3.08, 4.35, 14.7], [-1.54, 7.61, 14.7], [-1.54, 6.53, 16.24], [-3.08, 5.44, 16.24], [-3.08, 4.35, 17.78], [-1.54, 7.61, 17.78], [-1.54, 6.53, 19.31], [-3.07, 5.44, 19.3], [-3.07, 4.36, 20.84], [-1.53, 7.63, 20.85], [-1.5, 6.52, 22.37], [-3.08, 5.52, 22.31], [-3.05, 4.5, 23.83], [-1.49, 7.46, 23.97], [-7.69, -2.4, 7.27], [-0.0, 1.13, 7.03], [-0.0, 0.0, 8.5], [-7.69, -1.06, 8.54], [-7.69, -2.18, 10.11], [-0.0, 1.08, 10.08], [-0.0, 0.0, 11.62], [-7.69, -1.08, 11.63], [-7.69, -2.18, 13.16], [0.0, 1.09, 13.16], [-9.23, 4.35, 14.7], [-7.69, -1.09, 14.7], [-7.69, -2.18, 16.24], [-9.23, -3.26, 16.24], [-9.23, -4.35, 17.78], [-7.69, -1.09, 17.78], [-7.68, -2.18, 19.31], [-9.23, -3.26, 19.32], [-9.23, -4.34, 20.85], [-7.69, -1.1, 20.84], [-7.68, -2.17, 22.41], [-0.01, 1.09, 22.42], [-0.01, 8.61, 23.89], [-7.62, -0.99, 23.8], [-7.69, 1.95, 7.27], [-0.0, 5.48, 7.03], [-0.0, 4.35, 8.5], [-7.69, 3.29, 8.54], [-7.69, 2.17, 10.11], [-0.0, 5.43, 10.08], [-0.0, 4.35, 11.62], [-7.69, 3.27, 11.63], [-7.69, 2.18, 13.16], [0.0, 5.44, 13.16], [-9.23, 0.0, 14.7], [-7.69, 3.26, 14.7], [-7.69, 2.18, 16.24], [-9.23, 1.09, 16.24], [-9.23, 0.0, 17.78], [-7.69, 3.26, 17.78], [-7.69, 2.18, 19.32], [-0.0, 5.44, 19.31], [-9.22, -0.02, 20.84], [-7.7, 3.27, 20.86], [-7.69, 2.17, 22.4], [-9.22, 1.08, 22.35], [-9.19, -0.09, 23.81], [-7.71, 3.23, 23.93], [-8.23, 3.97, 36.22], [-8.04, -0.94, 35.94], [-5.94, 3.01, 35.66], [-5.94, -1.37, 34.33], [-0.79, 4.01, 34.14], [-6.63, 4.7, 33.75], [-7.65, -1.66, 32.26], [-1.15, 4.83, 31.83], [-8.36, 4.4, 31.72], [-8.35, 0.06, 30.22], [-6.31, 4.02, 30.06], [-9.01, -2.55, 29.72], [-0.83, 4.13, 28.17], [-6.57, 4.85, 27.75], [-7.68, -1.38, 27.61], [-4.58, 4.17, 25.99], [-8.8, -3.14, 25.91], [-8.56, 0.63, 25.98], [-2.08, 6.87, 36.22], [-1.88, 1.96, 35.94], [-9.01, 1.56, 35.66], [-9.01, -2.82, 34.33], [-3.86, 2.56, 34.14], [-0.48, 7.6, 33.75], [-1.5, 1.24, 32.26], [-4.23, 3.38, 31.83], [-2.2, 7.3, 31.72], [-2.19, 2.96, 30.23], [-0.18, 6.9, 30.06], [-2.9, 0.34, 29.76], [-3.92, 2.62, 28.18], [-0.44, 7.76, 27.69], [-1.49, 1.5, 27.74], [-7.58, 3.05, 26.14], [-2.71, -0.09, 26.17], [-2.18, 3.13, 25.83], [-5.16, 5.42, 36.22], [-4.96, 0.51, 35.94], [-2.86, 4.46, 35.66], [-2.86, 0.08, 34.33], [-6.94, 1.11, 34.14], [-3.56, 6.15, 33.75], [-4.57, -0.21, 32.26], [-7.31, 1.93, 31.83], [-5.28, 5.85, 31.72], [-5.27, 1.53, 30.23], [-3.26, 5.43, 30.07], [-5.99, -1.12, 29.75], [-6.99, 1.26, 28.2], [-3.6, 6.24, 27.71], [-4.68, 0.0, 27.76], [-1.66, 6.01, 25.98], [-5.35, -1.94, 25.72], [-5.49, 1.5, 25.75]], "largest_force_eV_per_A": 0.039}, "notes_on_the_results": {"warnings": ["Alone, the slab of SiC has states deep in its gap, as a face that isn't fully reconstructed does. Its bare levels, the dipole and the work may therefore be far from a real surface's, and so may the line-up where the crystals hardly bond.", "TaAs₂ has few states at its Fermi level, which its faces, strain or doping can therefore move, and it's calculated without spin–orbit coupling."]}, "run_times": ["structure search with the learned potential PET-MAD and D3 (198 atoms): 342 s on 16 vCPUs (Intel Xeon).", "r²SCAN+rVV10 potentials and edges of a bulk crystal in our DFT code (2 atoms): 6 s on 16 vCPUs (Intel Xeon).", "HSE06 band edges of a bulk crystal in our DFT code (2 atoms): 8 s on 16 vCPUs (Intel Xeon).", "r²SCAN+rVV10 relaxation of a slab in our DFT code, 3 runs (54 to 198 atoms): 93 to 333 s each on 16 vCPUs (Intel Xeon).", "r²SCAN+rVV10 single point of a slab in our DFT code (198 atoms): 1,291 s on 60 vCPUs (Intel Xeon).", "r²SCAN+rVV10 single point of a slab in our DFT code, 2 runs (54 to 144 atoms): 131 to 344 s each on 16 vCPUs (AMD EPYC, Intel Xeon)."]}